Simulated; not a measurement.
{"property": "nucleation of a metal on a surface: a small cluster, flat against heaped", "metal": "Sb", "atoms": 3, "substrate": "monolayer h-BN", "series": ["Sb clusters on monolayer h-BN, by the number of atoms", "Clusters of 3 atoms on monolayer h-BN, by the metal", "Clusters of 3 Sb atoms, by the substrate"], "slab": "It's one free-standing layer. Its cell has 50 atoms.", "method": "Plane-wave PAW DFT, with a dipole correction, a 2×2 k-mesh and 0.03 eV of Gaussian smearing, from which the energies are extrapolated to none. r²SCAN+rVV10 (cutoff 510 eV) chose the structures. PBEsol (510 eV) and rev-vdW-DF2 (510 eV) relaxed those again wherever they give a value, with no wider search. Each of these has its own lattice constant. In the DFT code each final energy had a search for lower electronic states with collinear spins, which doesn't try every magnetic order. There is no spin–orbit, zero-point or thermal term, and no vibrations were calculated. The free atom is in each method's lowest state, which needn't be the real atom's.", "search": "The learned potentials PET-MAD-S v1.6.0 and PET-OMat-S v1.0.0 (with D3) and a third one relaxed 370 random, grown and altered starts, and any that split or came within 4.3 Å of its periodic image was dropped. r²SCAN+rVV10 at 450 eV on a 1×1 k-mesh shifted off Γ began to relax 15 of their low structures, and went on with 8, of which 4 had the full settings. A potential also chose some of the relaxations' steps, but every structure here ends on DFT's own forces (at most 0.06 eV/Å, or 0.08 in the other relaxed methods).", "definitions": "A cluster is heaped if an atom sits on top of others, or stands over 1.2 Å above one and clearly further from the slab, so an upright one counts. Any other is called flat, and can be tilted, puckered or even three-dimensional. Either may be a saddle. One under which a bond of the slab has parted counts apart, as reacted. Reactions, alloying and defects weren't searched for. But for their difference, the energies are of the lower of flat and heaped, and a positive binding is a gain.", "known_errors": "This method missed our own marks against measurements. In r²SCAN+rVV10, dimers' binding on metals had a median error of 47% (0.09 eV; always guessing the measured median gives 34%), too strong in 6 of 14, with the right sign in 10 of 11 changes over 0.1 eV. Lone atoms' binding, nearly all on metals, had a median error of 26% (0.53 eV; always guessing the measured median gives 15%), too strong in 21 of 26, with the right sign in 48 of 62 changes over 0.1 eV. Whether the flat cluster of six is the lower gave the observed wetting in 50 of 59 pairs, and wrongly said 'wets' in 9 and 'does not wet' in 0, while guessing that metals alone are wetted gets 50. No nitride, silica or passivated face was among these. A search of twice the effort from another seed, on 25 random pairs of this sort, ended over 0.1 eV lower for 8 of 129 structures and as much higher for 1 (by at most 1.2 eV, or 11% of that one's binding against free atoms). It found 6 forms that the first hadn't, and missed 3. With a denser mesh (and a metal one layer thicker) or a wider sheet, the binding per atom of 12 clusters of four against free atoms moved by at most 0.09 eV (2%). Heaped less flat moved by at most 0.11 eV (10% of its mean size), but for one case whose new search missed the lowest heap, by 2.0 eV.", "energies_eV": {"heaped less flat, for the whole cluster (positive if flat is lower)": {"r²SCAN+rVV10": 0.13, "PBEsol": 0.06, "rev-vdW-DF2": 0.13}, "binding per atom, against lone adatoms": {"r²SCAN+rVV10": 1.72, "PBEsol": 2.04, "rev-vdW-DF2": 1.87}, "binding of the last atom, against a lone adatom": {"r²SCAN+rVV10": 2.36, "PBEsol": 2.63, "rev-vdW-DF2": 2.33}, "binding per atom, against free atoms": {"r²SCAN+rVV10": 1.89, "PBEsol": 2.09, "rev-vdW-DF2": 2.04}}, "agreement_on_the_sign": {"heaped less flat, for the whole cluster (positive if flat is lower)": "all 3 methods agree", "binding per atom, against lone adatoms": "all 3 methods agree"}, "structures_in_r²SCAN+rVV10": {"surface_cell_ang": [[12.5, 0.0], [6.25, 10.82]], "flat": {"shape": "planar", "raised_atoms": 0, "distances_between_neighbours_ang": [2.7, 2.71, 2.86], "each_atom's_nearest_in_the_slab_ang": ["B 3.86", "N 3.49", "B 3.67"], "heights_over_the_clean_slab's_highest_atom_but_H_ang": [3.62, 3.46, 3.62], "largest_move_of_a_slab_atom_but_H_ang": 0.06, "bader_charge_e": 0.04, "atoms'_Hirshfeld_moments_muB": [0.6, -0.3, 0.6], "moment_of_the_cell_muB": 1.0, "highest_filled_and_lowest_empty_level_on_the_mesh_from_the_vacuum_eV": [-4.64, -3.74], "binding_within_the_cluster_lifted_off_and_frozen_eV": 5.19, "binding_of_that_frozen_cluster_to_the_slab_eV": 0.48, "distance_to_its_periodic_image_ang": 10.1, "atoms_from_its_middle_ang": ["Sb 0.77 -1.43 0.06", "Sb -1.52 0.00 -0.11", "Sb 0.76 1.43 0.05"], "nearest_slab_atoms_ang": ["N -1.43 -0.01 -3.60", "B 1.07 1.43 -3.60", "B -2.69 -0.74 -3.58", "B -1.43 1.43 -3.59", "B -0.18 -0.74 -3.62", "N -0.19 2.15 -3.61", "N -0.18 -2.18 -3.63", "B 1.07 -2.90 -3.60", "N 1.07 -0.01 -3.62"]}, "heaped": {"shape": "planar", "raised_atoms": 1, "distances_between_neighbours_ang": [2.7, 2.7, 2.86], "each_atom's_nearest_in_the_slab_ang": ["N 3.66", "B 5.87", "N 3.78"], "heights_over_the_clean_slab's_highest_atom_but_H_ang": [3.59, 5.74, 3.54], "largest_move_of_a_slab_atom_but_H_ang": 0.07, "bader_charge_e": 0.03, "atoms'_Hirshfeld_moments_muB": [0.6, -0.3, 0.6], "moment_of_the_cell_muB": 1.0, "highest_filled_and_lowest_empty_level_on_the_mesh_from_the_vacuum_eV": [-4.62, -3.72], "binding_within_the_cluster_lifted_off_and_frozen_eV": 5.19, "binding_of_that_frozen_cluster_to_the_slab_eV": 0.35, "distance_to_its_periodic_image_ang": 10.1, "atoms_from_its_middle_ang": ["Sb -1.14 0.92 -0.70", "Sb -0.21 -0.43 1.45", "Sb 1.35 -0.49 -0.75"], "nearest_slab_atoms_ang": ["N -0.88 0.98 -4.35", "N 0.37 -1.19 -4.33", "B 0.37 0.26 -4.34", "B -2.13 0.26 -4.32", "B 1.62 -1.91 -4.31", "N 1.62 0.98 -4.33", "B -0.87 2.42 -4.32", "N 2.87 -1.19 -4.31", "B 2.87 0.26 -4.31"]}}, "lone_adatom": {"binding_against_the_free_atom_eV": {"r²SCAN+rVV10": 0.17, "PBEsol": 0.05, "rev-vdW-DF2": 0.18}, "in_r²SCAN+rVV10": {"each_atom's_nearest_in_the_slab_ang": ["N 3.77"], "heights_over_the_clean_slab's_highest_atom_but_H_ang": [3.5], "largest_move_of_a_slab_atom_but_H_ang": 0.02, "bader_charge_e": 0.02, "atoms'_Hirshfeld_moments_muB": [2.8], "moment_of_the_cell_muB": 3.0, "highest_filled_and_lowest_empty_level_on_the_mesh_from_the_vacuum_eV": [-5.67, -3.01]}}, "free_atom's_unpaired_electrons": {"r²SCAN+rVV10": 3.0, "PBEsol": 3.0, "rev-vdW-DF2": 3.0, "HSE06+D3(BJ)": 3.0}, "clean_slab_in_r²SCAN+rVV10": {"band_edges_from_the_vacuum_on_a_3x3_mesh_through_Gamma_eV": [-6.04, -0.84]}, "other_runs": "Those of the lone adatom, the clean slab and the other references are in this pair's record of two atoms, and each smaller cluster's in its own.", "run_times": ["relaxations with a learned potential, and not DFT, 4 runs (53 atoms): 1 to 12 s each on one shared H100.", "search for a cluster's structures on the learned potential PET-MAD-S v1.6.0 (53 atoms): 295 s on 8 vCPUs (AMD EPYC).", "search for a cluster's structures on the learned potential PET-OMat-S v1.0.0 (53 atoms): 366 s on 8 vCPUs (AMD EPYC).", "r²SCAN+rVV10 points of a first look at a cluster, in the DFT code, 6 runs (53 atoms): 39 to 103 s each on 8 vCPUs (AMD EPYC, AMD EPYC 9755, Intel Xeon).", "r²SCAN+rVV10 points of a first look at a cluster (first steps chosen on PET-MAD-S v1.6.0, corrected to them), in the DFT code, 4 runs (53 atoms): 58 to 131 s each on 8 vCPUs (AMD EPYC, Intel Xeon).", "r²SCAN+rVV10 points of a first look at a cluster (first steps chosen on PET-OMat-S v1.0.0, corrected to them), in the DFT code, 5 runs (53 atoms): 43 to 66 s each on 8 vCPUs (AMD EPYC).", "r²SCAN+rVV10 points that relax a cluster, in the DFT code, 3 runs (53 atoms): 60 to 99 s each on 8 vCPUs (AMD EPYC, AMD EPYC 9755, Intel Xeon).", "r²SCAN+rVV10 points that relax a cluster (first steps chosen on PET-OMat-S v1.0.0, corrected to them), in the DFT code, 4 runs (53 atoms): 30 to 84 s each on 8 vCPUs (AMD EPYC, Intel Xeon).", "r²SCAN+rVV10 points that relax a cluster (first steps chosen on PET-MAD-S v1.6.0, corrected to them), in the DFT code (53 atoms): 265 s on 8 vCPUs (AMD EPYC).", "r²SCAN+rVV10 points that relax a cluster, with the search for lower states (first steps chosen on PET-OMat-S v1.0.0, corrected to them), in the DFT code, 2 runs (53 atoms): 359 to 361 s each on 16 vCPUs (AMD EPYC, Intel Xeon).", "r²SCAN+rVV10 points that relax a cluster, with the search for lower states, in the DFT code, 2 runs (53 atoms): 110 to 132 s each on 16 vCPUs (AMD EPYC).", "PBEsol points that relax a cluster, with the search for lower states, in the DFT code, 2 runs (53 atoms): 78 to 108 s each on 16 vCPUs (AMD EPYC 9755, Intel Xeon Platinum 8375C).", "rev-vdW-DF2 points that relax a cluster, with the search for lower states, in the DFT code, 2 runs (53 atoms): 79 to 100 s each on 16 vCPUs (AMD EPYC).", "r²SCAN+rVV10 single points of a cluster lifted off its slab, with the search for lower states, in the DFT code, 2 runs (3 atoms): 69 to 132 s each on 8 vCPUs (AMD EPYC, Intel Xeon)."]}